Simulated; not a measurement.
{"film": "amorphous InGaZnO₄ (cooled at 270 K/ps)", "defect": "an added O₂ molecule", "series": "O₂ molecules in amorphous InGaZnO₄ (cooled at 270 K/ps), from site to site", "method": "Plane-wave PAW DFT in our DFT code, at the one k-point (¼, ¼, ¼) and at the film's own fixed lattice. r²SCAN found the structures, with the middle of a smooth cutoff at 330 eV in the searches and then at 540 eV. HSE06, DD-PBE0 and HISS are single points at those structures, at 510 eV. DD-PBE0 has 1/ε∞ = 0.279 of exact exchange, by the film's calculated ε∞, and HISS is a double range-separated hybrid. An even number of electrons was relaxed without spin, and then tested for a lower magnetic state in r²SCAN, but not in the hybrids. \"HSE06, relaxed\" is no single point, but has each structure converged again in HSE06. At each charge DFT relaxed starting structures about the site. Where a first round of those gave a form of the wanted sort, with an even number of electrons, a learned potential proposed more. The lowest form of that sort was taken, which needn't be the lowest in the cell. Where hops were searched, it then settled, step by step, into any lower minimum that it reaches with its charge kept, either over less than 0.2 eV or, if that minimum is no hop away, by a way no higher than its lowest hop. The film wasn't annealed about it. The two added O stay bonded: as a molecule at 0, a superoxide at −1 and a peroxide at −2. Unlike other even forms, the molecule was relaxed with spin, as a triplet, and has to keep at least 1.4 of its spin of 2 on its own atoms. Two separate added O may lie lower, and so may the charge −4, as two oxide ions. The first starts lay within about 3.5 Å of the chosen O, and were followed wherever they relaxed to. No dispersion correction was added, which would lower a molecule's energy in the film. Its turning and rattling are treated as harmonic vibrations, which is crude in a wide void. A hop moves the defect by over 1.5 Å, or changes which anions are bonded to each other. It keeps its charge all the way, and in r²SCAN has a barrier back of at least 0.15 eV. Ways on which the charge leaves for a band weren't aimed at, and don't count. A hop may only cross the void that it's in, and leaving that can take several times as much, so the lowest doesn't show how mobile it is. It starts beside its cell's widest void, so the barriers to leaving that are probably higher than those between narrower places. Only the triplet's moves to other voids were aimed at, and at most sites only to those in which the molecule has at least 1.6 of its spin. That shuts out narrow voids, and any where it shares its spin with the film's O. A way counts if it keeps 1.4 at every minimum, though it may have less at a saddle. Splitting, or bonding to the film's O as a singlet, may be easier. A hop's barrier is r²SCAN's highest saddle over the start, with no zero-point energy or correction for images. Where it has several, those within 0.1 eV of that one were tested too, and some lower ones, as where its prefactor is large. Its rate adds the waiting time over any of them that lengthens the wait by a quarter or more in some method. An untested one may still be the slowest. A rate is along that one way, and counts no time in any minimum but the start. A hop's end may fall further. A single hop may be undone, so these aren't the activation energies of diffusion. Climbing-image nudged elastic bands (NEBs) ran towards the likeliest neighbouring minima. A saddle was sought at each hump, and any that converged was relaxed down both sides, until saddles, or NEBs with no hump, joined the two ends, or a few rounds had run. The lowest hops found are given, with each sort of end in turn. Rates are from harmonic transition-state theory with quantum modes and no thermal expansion, times Skodje and Truhlar's tunnelling factor for a parabolic barrier. A prefactor is one saddle's rate divided by exp(−barrier/kT), so it includes the zero-point energy, which the barrier leaves out. Every method's rate has r²SCAN's prefactor, in which any other mode within 15 cm⁻¹ of zero counts as 15. The modes are the whole cell's, at the lower cutoff. Structures and charges are r²SCAN's. A way that was still unjoined after a few rounds of NEBs was dropped, unless those put it under every joined hop, in which case more were run. In, Ga and Zn count as bonded to O, F or N within 2.65, 2.35 and 2.5 Å, and to Cl within 0.35 more. Two anions are bonded within 2.1 Å, or 2.3 with Cl. A metal's count of O leaves out an added O₂. Its bond to O is broken or made if it passes that length by 0.15 Å on both sides.", "film's_making": "The film is modelled by 8 cubic, periodic and stoichiometric cells of 168 atoms, with no surface and no hydrogen of their own. A learned potential cooled each from a melt, at 270 K/ps from 1,900 to 700 K, at no pressure. r²SCAN relaxed the cells to zero pressure, though a cube keeps a shear stress of about 1 GPa, and aged them: it put a vacancy (neutral, and +2) or a proton at each O, or a hydride beside each metal atom, relaxed, undid that and relaxed again, and kept any form that was over 0.04 eV lower with no O–O or metal–metal bond. A wider search can still find lower ones. A sputtered or ALD film isn't made so, and its structure may differ.", "known_errors": "At 14 sites of seven such defects in two compositions, r²SCAN's search was repeated with about twice the starts and paths. Two, of F and Cl in an O's place, found lower starts and hadn't ended. Of the others' 14 lowest barriers, eight stayed within 0.05 eV, and six fell, by 3 to 23%, so a lower hop is often missed. Converged again in cells four times as large, in r²SCAN at the lower cutoff, 13 barriers moved by 0.06 eV (root mean square; 4% of their mean), and one of them by about 20%. Another, which moves 26 atoms, didn't converge there. At the same structures, 94 r²SCAN barriers, none of them O₂'s, differed in VASP by 0.05 eV (root mean square; 4% of their mean), and the oxide ion's by 9%. Against the RPA at the same structures, 131 barriers of F, Cl, N₂ and the oxide ion differed by 8% in r²SCAN, 4% in HSE06, 5% in DD-PBE0 and 14% in HISS (root mean squares, over their mean of 1.3 eV). These defects' prefactors weren't tested, and nor was the harmonic approximation.", "lab_check": "We know of no measured barrier or rate that is surely this defect's, so these values are unchecked.", "cell": {"atoms": "In24 Ga24 Zn24 O96", "side_Å": 12.87, "film's_density_g/cm³": 5.75}, "site": "cell 4, site 151, an O that was chosen beside its cell's widest void, though its defect then led to a lower form of the cell", "charges": [{"charge": "0", "start": {"it_is": "a triplet O₂ molecule", "bonds": ["O–O at 1.221 Å"], "its_anions": [{"atom": "O", "its_metals_(and_how_many_O_each_has)": "Zn at 2.39 Å (4 O), In at 2.61 Å (5 O)", "Bader_charge_e": -0.12, "spin": 0.84}, {"atom": "O", "its_metals_(and_how_many_O_each_has)": "none", "Bader_charge_e": -0.07, "spin": 0.88}]}, "other_charges'_lowest_forms,_with_electrons_at_the_conduction_edge": {"−1": {"away_Å": 0.2, "over_this_start,_with_that_move_but_no_barrier_eV": {"r²SCAN": -0.61, "HSE06": -0.89, "DD-PBE0": -1.32, "HISS": -1.38, "HSE06, relaxed": -0.91}}, "−2": {"away_Å": 0.7, "over_this_start,_with_that_move_but_no_barrier_eV": {"r²SCAN": -1.17, "HSE06": -1.65, "DD-PBE0": -2.49, "HISS": -2.63, "HSE06, relaxed": -1.69}}}, "search": "12 relaxations at neighbouring places, 8 NEBs and 8 saddles, some of which may be the same", "hops": [{"hop": "O₂ moves to another place", "its_move_Å": 3.0, "saddles_on_the_way": 1, "at_the_highest": "a rearrangement on the way", "film's_change": {"furthest_move": "O by 3.01 Å", "move_over_0.5_Å": "2 O"}, "saddle": {"its_unstable_mode_moves_most": "O", "bonds": ["O–O at 1.226 Å"], "its_anions": [{"atom": "O", "its_metals_(and_how_many_O_each_has)": "none", "Bader_charge_e": -0.01, "spin": 0.97}, {"atom": "O", "its_metals_(and_how_many_O_each_has)": "In at 2.40 Å (5 O), Zn at 2.43 Å (4 O)", "Bader_charge_e": -0.19, "spin": 0.73}], "atoms_within_3.5_Å_of_the_moving_O_xyz": "O 0.00 0.00 0.00; O -0.71 -0.57 -0.82; O 0.52 1.48 -1.71; O 0.83 -2.40 0.27; Zn 0.86 2.51 -0.19; O -2.39 1.50 0.60; In -2.86 -0.45 0.25; O -1.81 -1.37 1.81; Zn 0.55 -2.47 -1.65; Ga -0.58 -2.68 1.45; O 0.00 0.47 3.26; In -1.53 1.54 2.48; Zn 1.58 0.53 -2.97; O 0.67 2.90 1.66", "imaginary_wavenumber_cm⁻¹": 110}, "end": {"it_is": "a triplet O₂ molecule", "bonds": ["O–O at 1.234 Å"], "its_anions": [{"atom": "O", "its_metals_(and_how_many_O_each_has)": "Zn at 2.47 Å (4 O)", "Bader_charge_e": -0.16, "spin": 0.77}, {"atom": "O", "its_metals_(and_how_many_O_each_has)": "In at 2.51 Å (5 O)", "Bader_charge_e": -0.12, "spin": 0.84}]}, "end_over_the_start_eV": {"r²SCAN": 0.52, "HSE06": 0.57, "DD-PBE0": 0.58, "HISS": 0.61, "HSE06, relaxed": 0.56}, "barrier_eV": {"r²SCAN": 0.72, "HSE06": 0.71, "DD-PBE0": 0.7, "HISS": 0.66}, "barrier's_range_across_methods": {"eV": 0.06, "percent_of_their_mean": 9}, "zero-point_change_eV": 0.01, "rates": {"100 °C": {"prefactor_THz": 2.0, "log10_of_the_rate_per_second": {"r²SCAN": 2.6, "HSE06": 2.7, "DD-PBE0": 2.9, "HISS": 3.4}, "range_in_decades": 0.8}, "250 °C": {"prefactor_THz": 2.2, "log10_of_the_rate_per_second": {"r²SCAN": 5.4, "HSE06": 5.5, "DD-PBE0": 5.6, "HISS": 6.0}, "range_in_decades": 0.6}, "400 °C": {"prefactor_THz": 2.2, "log10_of_the_rate_per_second": {"r²SCAN": 7.0, "HSE06": 7.0, "DD-PBE0": 7.1, "HISS": 7.4}, "range_in_decades": 0.5}}, "notes": ["At the saddle, relaxing in HSE06 led to another structure, with a move of 0.5 Å, so that has no value."]}], "notes": ["In r²SCAN, HSE06, DD-PBE0, HISS and relaxed HSE06, another charge's lowest form lies under the top of every hop that was found, so it may sooner change its charge in a film that has free electrons. Doing so in place may take more."]}], "note_on_the_runs": "A run of rough relaxations has up to four, with the time of all and the steps of the longest.", "run_times": ["rough r²SCAN relaxations of a search, in our DFT code, 9 runs (170 atoms): 918 to 3,337 s each on 8 vCPUs (AMD EPYC, Intel Xeon).", "rough r²SCAN bands, with their saddles and descents, in our DFT code, 22 runs (170 atoms): 463 to 10,686 s each on 8 vCPUs (AMD EPYC, Intel Xeon).", "r²SCAN saddle search and single point, in our DFT code (170 atoms): 443 s on 16 vCPUs (AMD EPYC).", "single points in HSE06, DD-PBE0, HISS, with the search for lower states, in our DFT code, 2 runs (170 atoms): 228 to 469 s each on one H100.", "HSE06 saddle search and single point, in our DFT code (170 atoms): 128 s on one H100.", "r²SCAN relaxation and single point, in our DFT code (170 atoms): 464 s on 16 vCPUs (AMD EPYC).", "HSE06 relaxation and single point, in our DFT code (170 atoms): 161 s on one H100.", "the whole cell's rough r²SCAN force constants, by finite differences, in our DFT code, 2 runs (170 atoms): 322 to 366 s each on one H100."]}